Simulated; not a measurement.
{"formula": "TiVW", "space_group": "Imma", "property": "Bader charges", "method": {"name": "r²SCAN, with Bader's analysis of the density", "program": "our DFT code", "known_error": "In our tests on over 100 crystals, our DFT code's and VASP's mean charges of an element differed by 0.01 e in the median, and by about 0.3 e at most, in perchlorates, where our DFT code's match a calculation with all the electrons."}, "notes": ["A Bader charge is not an oxidation state: in a salt it's usually smaller, and in an alloy it also counts how the atoms share the space.", "Our own script averages the atoms' charges, and gives any maximum of the density on a bond between two like atoms of a non-metal or metalloid to those atoms.", "Electrons between the atoms, as in an electride, count as an atom's unless the density has a maximum there.", "The values leave out spin–orbit coupling."], "values": {"mean_charges_e": {"Ti": 1.29, "V": 0.19, "W": -1.47}, "mean_basin_volumes_Å3": {"Ti": 11.3, "V": 13.3, "W": 22.9}}, "structure": {"cell": {"a": 5.199, "b": 5.075, "c": 7.218}, "sites": [["Ti", "4e", 0, 0.25, 0.6247], ["V", "4a", 0, 0, 0], ["W", "4c", 0.25, 0.25, 0.25]], "relaxed_in": "r²SCAN", "starting_structure": "a guess, made by putting other elements into a structure that a learned potential had relaxed, and scaling its cell"}, "ground_state": {"method": "r²SCAN", "program": "our DFT code", "energy_above_hull_meV_per_atom": 78, "magnetic_order": "none"}, "run_times": {"this_property": ["Our DFT code, r²SCAN single point with Bader charges (6 atoms, 10×10×10 k-mesh): 48 s on 4 vCPUs (Intel Xeon)."]}}